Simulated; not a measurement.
{"formula": "Zr6Rh16Si7", "space_group": "Fm-3m", "property": "plasma frequency and Fermi velocity", "method": {"name": "r²SCAN", "program": "The DFT code and BoltzTraP2 26.3.1", "known_error": "In our tests on 28 metals, its plasma frequencies missed the measured ones by 13% in the median and were mostly too high, most of all in the magnets Fe and FeSn, at 1.7 and 2.6 times the measured."}, "notes": ["BoltzTraP2 interpolated the bands from 897 irreducible k-points. The sums over the Fermi surface are at 300 K, without spin–orbit coupling. The plasma frequency is Drude's, unscreened. All electrons are taken to have one mean free path λ, which isn't calculated. Correlations that make electrons heavier are left out."], "values": {"plasma_frequency_eV": 2.31, "rms_fermi_velocity_1e5_m_per_s": 2.41, "resistivity_times_mean_free_path_1e-16_ohm_m2": 24.6}, "structure": {"cell": {"a": 11.968}, "sites": [["Zr", "24e", 0.2968, 0, 0], ["Rh", "32f", 0.1179, 0.1179, 0.1179], ["Rh", "32f", 0.3376, 0.3376, 0.3376], ["Si", "4a", 0, 0, 0], ["Si", "24d", 0, 0.25, 0.25]], "relaxed_in": "r²SCAN", "starting_structure": "a guess, made by putting other elements into another crystal's structure, and relaxing or resizing it with learned potentials"}, "ground_state": {"method": "r²SCAN", "program": "dft", "energy_above_hull_meV_per_atom": 11, "magnetic_order": "none"}, "notes_on_the_results": {"notes": ["On their own k-mesh, these sums have 0.52 states per eV and atom at the Fermi level."]}, "run_times": {"this_property": ["r²SCAN single point with band energies, 12 runs (29 atoms, 5×5×5 k-mesh): from 10 s (bands at 56 k-points) to 3.7 min (bands at 320 k-points) on 16 vCPUs, summing to 23 min.", "BoltzTraP2, band interpolation and Boltzmann transport, 6 runs (29 atoms, 10 bands): from 2 s (56 irreducible k-points) to 16 s (897 irreducible k-points) on 4 vCPUs, summing to 33 s.", "Together these used 6.2 vCPU-hours."]}}